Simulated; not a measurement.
{"series": "Adsorption of the radicals CH3, NH2, OH and F on TiN(111), with a full layer of NH in the places of the next N", "what_changes": "the element", "about": "These values are gathered from the members' own records, and the series may have further members that aren't given here. A pair of members is compared in the methods that have both. The methods disagree on it if two put it in opposite orders, each by more than any stated margin, and it's otherwise too close to tell if one is within that margin. Signs are counted likewise. A percentage is null where the mean size is within the margin. Agreement between methods doesn't show that they're right.", "quantities": [{"quantity": "adsorption energy, in eV", "methods_and_checks": ["Plane-wave PAW DFT, with one adsorbate in a periodic slab's cell. A learned potential proposed the poses, r²SCAN+rVV10 relaxed the best, and the other functionals took its lowest structure, which they relaxed again on metals and left as it was elsewhere, so another form may be lower in them. Each value is for the lowest structure found in which the adsorbate stays whole, counted from the clean slab and the free adsorbate, and is negative for binding. A member that reacted in every start, or in effect in its lowest structure, is missing. Reactions weren't searched for and no barrier was calculated, so a member with no remark on a lower product may be only metastable too. Members can also differ in their cell, as each one's coverage shows, and unlike surfaces in their slab's thickness and in how fully they're ended."], "members": [{"member": "CH3", "note": "1.1 per nm²; C bonded to the surface's N at 1.44 Å, with 1 N–H bond of the slab opened; the search also met a lower product of a reaction, at -1.95 eV in r²SCAN+rVV10; its class is unchecked against measurements", "r²SCAN+rVV10": -1.3, "rev-vdW-DF2": -1.58, "vdW-DF2": -0.99, "RPBE": -0.92}, {"member": "NH2", "note": "1.1 per nm²; N bonded to the surface's Ti at 1.92 Å, with 3 Ti–N bonds of the slab opened; the search also met a lower product of a reaction, at -2.29 eV in r²SCAN+rVV10; its class is unchecked against measurements", "r²SCAN+rVV10": -1.74, "rev-vdW-DF2": -1.71, "vdW-DF2": -2.22, "RPBE": -1.64}, {"member": "OH", "note": "1.1 per nm²; O bonded to the surface's Ti at 1.82 Å, with 3 Ti–N bonds of the slab opened; its class is unchecked against measurements", "r²SCAN+rVV10": -2.94, "rev-vdW-DF2": -2.91, "vdW-DF2": -3.42, "RPBE": -2.85}, {"member": "F", "note": "1.1 per nm²; F bonded to the surface's Ti at 1.78 Å, with 3 Ti–N bonds of the slab opened; its class is unchecked against measurements", "r²SCAN+rVV10": -4.37, "rev-vdW-DF2": -4.38, "vdW-DF2": -4.91, "RPBE": -4.34}], "agreement": {"margin": 0.05, "all methods": {"on_each_member's_sign": {"agree": 4, "disagree": 0}, "on_each_pair's_order": {"agree": 6, "disagree": 0}}, "rev-vdW-DF2 against r²SCAN+rVV10": {"on_each_member's_sign": {"agree": 4, "disagree": 0}, "on_each_pair's_order": {"agree": 6, "disagree": 0}, "mean_difference": -0.0575, "mean_absolute_difference_as_percent_of_the_mean_size": 3.4, "mean_absolute_difference_in_changes_between_members_as_percent_of_their_mean_size": 9.3}, "vdW-DF2 against r²SCAN+rVV10": {"on_each_member's_sign": {"agree": 4, "disagree": 0}, "on_each_pair's_order": {"agree": 6, "disagree": 0}, "mean_difference": -0.298, "mean_absolute_difference_as_percent_of_the_mean_size": 17.5, "mean_absolute_difference_in_changes_between_members_as_percent_of_their_mean_size": 24.5}, "RPBE against r²SCAN+rVV10": {"on_each_member's_sign": {"agree": 4, "disagree": 0}, "on_each_pair's_order": {"agree": 6, "disagree": 0}, "mean_difference": 0.15, "mean_absolute_difference_as_percent_of_the_mean_size": 5.8, "mean_absolute_difference_in_changes_between_members_as_percent_of_their_mean_size": 10.2}}}]}